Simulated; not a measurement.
{"formula": "ZrVS4", "space_group": "C2/m", "property": "magnetocrystalline anisotropy and orbital moments", "method": {"name": "r²SCAN with spin–orbit coupling, in the projected form, by second variation, summed by tetrahedra", "program": "dft", "known_error": "On 20 ferromagnetic metals in our tests, given their measured structures and orders, it had the measured easy direction for 16 and the anisotropy constant within a factor of two for 10, but another order can reverse its sign. r²SCAN has no unique form for spins that can tilt. On 60 random magnets with small cells, in the DFT code but with smearing, older PAW data and coarser k-meshes, the spin–orbit part in its multicollinear form, which we trust less, differed from the projected form's by a median of 21%, and had the other sign for 6. In the projected form, second variation came within 10% of self-consistent runs for 56 of the 58 of those that had both."}, "notes": ["These values belong to the calculated collinear order, which may well not be the real one, and another order would have others.", "The anisotropy is for 0 K, and includes the dipolar energy. We haven't tested the orbital moments against measurements.", "An element's sites are numbered as they come in the structure.", "The remaining notes are on the crystal's structure and ground state.", "Without a U, r²SCAN+rVV10 can turn an insulating sulfide or selenide with moments into a metal, as r²SCAN did GaV₄S₈ in our tests, though most such metals had no gap in HSE06 either.", "r²SCAN+rVV10 can give a metal moments that are too large, or that the real one lacks, and can choose the wrong order."], "caution": "The crystal's structure or ground state is in some doubt; see the notes after the results.", "structure": {"cell": {"a": 13.009, "b": 3.499, "c": 6.026, "beta": 117.16}, "sites": [["Zr", "2a", 0, 0, 0], ["V", "2d", 0, 0.5, 0.5], ["S", "4i", 0.1207, 0, 0.7672], ["S", "4i", 0.3736, 0, 0.6928]], "relaxed_in": "r²SCAN+rVV10", "starting_structure": "a guess, made by putting other elements into a known structure and scaling its cell"}, "values": {"anisotropy_constant_MJ_per_m3": 0.24, "anisotropy_energy_meV_per_magnetic_atom": 0.18, "easy_axis": "[1 0 0.93]", "hard_axis": "[0.01 0 1]", "direction_is_clear_of_the_k_point_error": true, "spin_magnetisation_T": 0.1, "orbital_moments_μB": {"spins along [1 0 0.93]": {"V": -0.028, "S1": 0.004, "S2": 0.004}, "spins along b": {"V": -0.023, "S1": 0.004, "S2": 0.002}}}, "ground_state": {"method": "r²SCAN+rVV10", "program": "dft", "energy_above_hull_meV_per_atom": 114, "magnetic_order": "ferromagnetic", "kind_of_order_is_decided_in_this_method": false}, "notes_on_the_results": {"notes": ["Spin–orbit coupling is added to the collinear state by second variation. In r²SCAN the spin moments within atomic spheres are V 1.12, S1 −0.08, S2 −0.06 μB.", "The easiest direction is [1 0 0.93]. Spins along b cost 0.181 meV per magnetic atom more, and along [0.01 0 1], the hardest, 0.215. The barrier between the first two is K = 0.237 MJ/m³, to within about 0.031 from the k-points and how they are summed.", "In meV per magnetic atom, the energy along b less that along [1 0 0.93] is made of +0.139 from spin–orbit coupling in second variation with smearing, +0.047 from removing the smearing and −0.004 from the dipolar fields between the atoms (without a sample's shape). Half the change in each element's spin–orbit energy is Zr +0.002, V +0.050, S +0.080. That splits what two elements cause together equally between them, and would add up to the first part if second order were exact.", "Orbital moments are means over a site's atoms, projected on orthogonalised (Löwdin) atomic orbitals, in second variation, and positive where parallel to the atom's spin.", "The anisotropy field 2|K|/M would be 6.2 T and the hardness 5.71, but no field, magnetic hardness or energy product is given as a value where μ₀M is under 0.2 T.", "The dipolar part is summed over the spin density of the run without spin–orbit coupling. It leaves out each atom's field on itself, taking an atom to be all the points that lie nearest to it.", "In its projected form, r²SCAN sees the spin density only along the direction that is being tested, so a tilt of the spins away from that direction has no exchange field.", "The finest k-mesh has 3,072 points. The directions' energies are summed on it by tetrahedra, which have no smearing but converge more slowly with the k-mesh. The density, the spin and orbital moments and the elements' shares have a Gaussian smearing of 0.1 eV. The PAW data and the cutoff, of 429 eV, are the defaults of the DFT code.", "The remaining notes are on the crystal's structure and ground state.", "The magnetic order is undecided, since the lowest states are too close to rank with confidence."]}, "run_times": {"this_property": ["r²SCAN single point (6 atoms, 384 k-points, spin-polarised): 23 s on 4 vCPUs (Intel Xeon).", "NumPy and SciPy, dipolar sum over the spin density: 3 s on 4 vCPUs (Intel Xeon).", "r²SCAN single point with force-theorem magnetic anisotropy, continued from the converged state, 2 runs (6 atoms, 384 k-points, spin-polarised): 40 s and 2.2 min (3,072-point k-mesh for the non-self-consistent bands) on 4 vCPUs (Intel Xeon).", "Together these used 13 vCPU-minutes."]}}